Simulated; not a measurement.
{"material": "Pnma Bi₂S₃(100) on Cc Cu₂GeSe₃(010)", "family": "junctions of semiconductors and insulators", "design": {"substrate": "Cu2GeSe3", "film": "Bi2S3", "fit": 1}, "method": "One abrupt interface between two stoichiometric slabs in vacuum, at 0 K, with the film strained to the substrate. Indices are on the axes of each space group's standard setting. Each crystal was relaxed beforehand in r²SCAN+rVV10 in VASP. The learned potential PET-MAD ranked its faces and endings, and with D3 chose the arrangement, and but for magnetic metals and some other magnets set the film's thinning and inner displacements and each slab's far face, which DFT holds as they are. r²SCAN+rVV10 in our DFT code (PAW, 480 eV, dipole correction) relaxed up to 6 Å on each side of the interface, and the same atoms of each slab alone, for up to three pairs of endings. The values are those of the pair with the highest work of separation less the cost of its two cuts, which is the potential's less what the bare slabs gain in DFT. Band edges are those of the unstrained bulk crystals in HSE06, plus any spin–orbit shift, lined up by the atoms' potentials in each slab's middle, and followed to the interface along any field there. The spin–orbit shifts of Cu₂GeSe₃ and Bi₂S₃ are HSE06's own, on that build. They're how far the whole zone's edges move, against the mean potential, when the coupling is turned on.", "check_against_measurements": {"summary": "The valence offsets were compared with published measurements on 103 pairs, whatever face was measured, and the conduction offsets on 40, many of them derived from measured gaps. They were 0.91 and 0.93 eV off (root mean square). Half of the valence offsets were within 0.38 eV, but 19 missed by over 1 eV, and the worst by 3.9 eV. Sorted afterwards, those with a face that is said to be made neutral by a partly filled plane, or with a warning of a field, did no better than predicting no change, and those with a gap of over 6 eV were about 1.2 eV off. The work and the dipole are unchecked. About a fifth of the library was added after this comparison: most of its magnets, ordered alloys and semimetals, every crystal of over 24 atoms, and those with Pr, Nd or a noble gas.", "properties": {"valence offset": {"bar": "missed, with a mean error in a change of 0.92 eV, against a bar of 0.35 and 1.76 for predicting no change", "least_change_taken_as_resolved": "0.95 eV"}, "conduction offset": {"bar": "missed, with a mean error in a change of 0.70 eV, against a bar of 0.35 and 1.42 for predicting no change", "least_change_taken_as_resolved": "0.95 eV"}}}, "known_limit": "Our DFT code often warns that a k-mesh, which is shifted off Γ, lacks the crystal's symmetry. For 107 bulk crystals with that warning, the HSE06 gaps were within 0.1 eV of VASP's. Its effect on the slabs is untested.", "warnings": ["Nothing tests how far the two crystals would react in time, or whether this interface could be grown. Other faces, endings or oxygen contents can give very different values."], "caution": "Some of these results are doubtful; see the notes after them.", "substrate": {"formula": "Cu2GeSe3", "space_group": "Cc", "lattice_lengths_A": [6.754, 11.783, 6.797], "face": "(010)", "cells_in_the_ending": 1, "outer_planes_before_relaxing": "CuGeSe₂, Cu₂Se₂ at 1.9 Å", "on_the_relaxed_bare_face": "each element's outermost atom lies at a depth of 0.0 Å for Se, 0.8 Å for Ge and 0.8 Å for Cu", "hse06_gap_eV": 0.43, "r2scan_rvv10_gap_without_spin_orbit_coupling_eV": 0.08, "spin_orbit_coupling_included": true, "bare_ionisation_energy_eV": 5.29, "bare_electron_affinity_eV": 4.86}, "film": {"formula": "Bi2S3", "space_group": "Pnma", "lattice_lengths_A": [11.379, 3.986, 11.102], "face": "(100)", "cells_in_the_ending": 1, "outer_planes_before_relaxing": "S, Bi at 0.6 Å, S at 1.0 Å, S at 1.9 Å", "on_the_relaxed_bare_face": "each element's outermost atom lies at a depth of 0.0 Å for S and 0.8 Å for Bi", "note": "The lattice lengths are the unstrained crystal's, and the bare levels the strained film's.", "hse06_gap_eV": 1.47, "r2scan_rvv10_gap_without_spin_orbit_coupling_eV": 1.64, "spin_orbit_coupling_included": true, "bare_ionisation_energy_eV": 6.15, "bare_electron_affinity_eV": 4.68}, "fit": "2 cells of Bi₂S₃(100) on 2 of Cu₂GeSe₃(010), with [010] along [101], in 86.7 Å² and 176 atoms; the film is strained by −0.4% and −1.6% in the plane and +1.2% along its normal", "values": {"valence_offset_eV": -0.95, "conduction_offset_eV": 0.08, "work_of_separation_J_per_m2": 0.44, "shortest_distance_across_A": 2.27, "interface_dipole_eV": -0.09, "alignment": "between types I and II, as the two conduction edges are nearly level"}, "standard_errors": {}, "definitions": {"valence_offset_eV": "The film's valence edge less the substrate's.", "conduction_offset_eV": "The film's conduction edge less the substrate's.", "work_of_separation_J_per_m2": "The energy to part the interface into two relaxed slabs, with the film still strained.", "shortest_distance_across_A": "The shortest distance between an atom of the substrate and one of the film.", "interface_dipole_eV": "How far joining raises the film's levels against the substrate's, from where a common vacuum level puts them."}, "search": ["the learned potential PET-MAD, with D3's dispersion, relaxed 32 placings, and has a work of separation of 0.47 J/m² for this one", "Cu₂GeSe₃ ends, before relaxing and in one cell of its face, in CuGeSe₂, Cu₂Se₂ at 1.9 Å", "Bi₂S₃ ends, before relaxing and in one cell of its face, in S, Bi at 0.6 Å, S at 1.0 Å, S at 1.9 Å"], "other_endings": [], "bonding": "shortest distance across 2.27 Å (S–Cu, the film's atom first); contacts within 1.17 times their covalent radii and 0.7 Å of both atoms' shortest: S–Cu 1.2 per nm² at 2.27 Å, S–Ge 1.2 per nm² at 2.32 Å, Bi–Se 2.3 per nm² at 3.02–3.04 Å", "structure": {"cell_A": [[-4.526, 6.421, 0.0], [-8.983, -6.421, 0.0], [0.0, 0.0, 60.48]], "symbols": "Se Se Cu Ge Cu Se Se Cu Ge Cu Se Se Se Se Cu Ge Cu Se Se Cu Ge Cu Se Se Se Se Cu Ge Cu Se Se Cu Ge Cu Se Se Se Se Cu Ge Cu Se Se Cu Ge Cu Se Se Se Se Cu Ge Cu Se Se Cu Ge Cu Se Se Se Se Cu Ge Cu Se Se Cu Ge Cu Se Se Se Se Cu Ge Cu Se Se Cu Ge Cu Se Se Se Se Cu Ge Cu Se Se Cu Ge Cu Se Se S Bi S S Bi Bi S S Bi S S Bi S S Bi Bi S S Bi S S Bi S S Bi Bi S S Bi S S Bi S S Bi Bi S S Bi S S Bi S S Bi Bi S S Bi S S Bi S S Bi Bi S S Bi S S Bi S S Bi Bi S S Bi S S Bi S S Bi Bi S S Bi S", "substrate_atoms": 96, "positions_from_the_learned_potential_A": [[-4.69, 3.98, 7.21], [-2.41, 0.84, 7.11], [-0.51, -0.23, 8.01], [-2.7, 3.0, 7.88], [-3.35, 0.12, 9.21], [-10.21, -2.31, 9.32], [-5.67, 0.87, 9.35], [-7.95, -3.13, 9.29], [-9.09, -6.27, 11.25], [-2.28, 3.2, 11.28], [-4.57, 4.08, 11.28], [-2.38, 0.82, 11.29], [-10.27, -2.38, 13.28], [-5.66, 0.86, 13.28], [-3.39, 0.0, 13.29], [-8.0, -3.07, 13.31], [-0.09, 0.03, 15.2], [-4.59, 4.08, 15.23], [-2.32, 0.86, 15.24], [-2.35, 3.24, 15.27], [-3.51, 0.14, 17.16], [-7.88, -3.21, 17.17], [-10.15, -2.35, 17.18], [-5.77, 0.83, 17.18], [-4.66, 4.04, 19.17], [-2.28, 0.86, 19.17], [-0.01, 0.0, 19.18], [-2.39, 3.35, 19.2], [-3.46, 0.03, 21.09], [-10.19, -2.35, 21.12], [-5.7, 0.86, 21.13], [-7.96, -3.18, 21.16], [-0.13, 0.14, 23.05], [-2.28, 3.21, 23.06], [-4.55, 4.07, 23.07], [-2.4, 0.83, 23.07], [-10.28, -2.4, 25.06], [-5.65, 0.86, 25.05], [-3.35, 0.04, 25.12], [-8.01, -3.08, 25.09], [-0.08, 0.05, 27.09], [-4.54, 4.08, 27.04], [-2.3, 0.89, 27.07], [-11.27, -3.16, 27.12], [-3.64, -0.08, 28.82], [-8.29, -3.4, 28.49], [-10.22, -2.24, 29.06], [-5.83, 0.78, 28.85], [-6.92, -2.44, 7.21], [-9.17, 0.84, 7.11], [-7.26, -0.23, 8.01], [-4.93, -3.42, 7.88], [-10.11, 0.12, 9.21], [-3.46, -2.31, 9.32], [-7.9, -5.55, 9.35], [-5.72, 3.29, 9.29], [-6.86, 0.15, 11.25], [-4.51, -3.22, 11.28], [-6.8, -2.35, 11.28], [-9.14, 0.82, 11.29], [-3.51, -2.38, 13.28], [-7.89, -5.56, 13.28], [-10.15, 0.0, 13.29], [-5.77, 3.35, 13.31], [-6.84, 0.03, 15.2], [-6.81, -2.35, 15.23], [-9.08, 0.86, 15.24], [-4.58, -3.18, 15.27], [-10.26, 0.14, 17.16], [-5.65, 3.21, 17.17], [-3.4, -2.35, 17.18], [-8.0, -5.6, 17.18], [-6.89, -2.38, 19.17], [-9.04, 0.86, 19.17], [-6.77, 0.0, 19.18], [-4.62, -3.07, 19.2], [-10.22, 0.03, 21.09], [-3.44, -2.35, 21.12], [-7.93, -5.56, 21.13], [-5.73, 3.24, 21.16], [-6.88, 0.14, 23.05], [-4.51, -3.21, 23.06], [-6.78, -2.35, 23.07], [-9.15, 0.83, 23.07], [-3.47, -2.34, 25.01], [-7.91, -5.58, 25.08], [-10.16, -0.02, 25.07], [-5.75, 3.36, 25.13], [-6.93, 0.03, 26.91], [-6.8, -2.36, 26.97], [-9.15, 0.82, 27.02], [-4.56, -3.25, 26.92], [-9.96, 0.24, 29.28], [-5.82, 3.19, 28.87], [-3.56, -2.44, 28.88], [-12.38, 0.79, 29.01], [-6.17, -4.34, 53.37], [-8.23, 1.42, 52.58], [-11.97, -1.24, 52.4], [-3.28, -2.28, 51.32], [-7.57, -5.34, 51.18], [-4.97, 3.75, 50.55], [-9.05, 0.84, 50.24], [-0.44, -0.27, 49.36], [-4.23, -2.95, 48.96], [-6.14, 2.91, 48.31], [-7.19, -5.09, 47.5], [-12.05, -1.31, 46.88], [-8.32, 1.33, 46.46], [-1.13, -0.74, 45.59], [-6.01, -4.25, 45.21], [-6.27, 2.8, 44.86], [-11.17, -0.7, 44.48], [-3.96, -2.78, 43.62], [-0.24, -0.14, 43.19], [-5.1, 3.64, 42.57], [-6.18, -4.38, 41.74], [-8.11, 1.47, 41.12], [-11.85, -1.17, 40.7], [-3.27, -2.3, 39.83], [-7.37, -5.22, 39.45], [-4.91, 3.78, 39.09], [-9.0, 0.86, 38.73], [-0.43, -0.27, 37.85], [-4.16, -2.91, 37.43], [-6.09, 2.94, 36.81], [-7.25, -5.15, 35.96], [-12.21, -1.41, 35.32], [-8.33, 1.34, 34.98], [-1.17, -0.74, 34.06], [-6.08, -4.3, 33.75], [-6.43, 2.71, 33.33], [-11.18, -0.68, 32.91], [-4.06, -2.8, 32.11], [-0.19, -0.1, 31.61], [-5.03, 3.73, 30.94], [-8.44, -1.13, 53.37], [-5.97, -1.79, 52.58], [-9.71, -4.45, 52.4], [-5.54, 0.93, 51.32], [-9.83, -2.13, 51.18], [-2.7, 0.54, 50.55], [-6.79, -2.37, 50.24], [-2.7, 2.94, 49.36], [-6.49, 0.26, 48.96], [-3.87, -0.3, 48.31], [-9.45, -1.88, 47.5], [-9.79, -4.52, 46.88], [-6.06, -1.88, 46.46], [-3.39, 2.47, 45.59], [-8.27, -1.04, 45.21], [-4.01, -0.41, 44.86], [-8.91, -3.91, 44.48], [-6.22, 0.43, 43.62], [-2.5, 3.07, 43.19], [-2.84, 0.43, 42.57], [-8.45, -1.17, 41.74], [-5.85, -1.74, 41.12], [-9.59, -4.38, 40.7], [-5.53, 0.91, 39.83], [-9.63, -2.01, 39.45], [-2.64, 0.57, 39.09], [-6.74, -2.35, 38.73], [-2.7, 2.94, 37.85], [-6.42, 0.3, 37.43], [-3.82, -0.27, 36.81], [-9.54, -1.91, 35.96], [-9.9, -4.59, 35.28], [-6.11, -1.9, 35.0], [-3.42, 2.44, 34.07], [-8.36, -1.06, 33.76], [-4.26, -0.56, 33.45], [-8.87, -3.86, 32.93], [-6.3, 0.38, 32.11], [-2.49, 3.18, 31.62], [-2.8, 0.51, 30.9]], "relaxed_positions_A": [[-4.69, 3.98, 7.21], [-2.41, 0.84, 7.11], [-0.51, -0.23, 8.01], [-2.7, 3.0, 7.88], [-3.35, 0.12, 9.21], [-10.21, -2.31, 9.32], [-5.67, 0.87, 9.35], [-7.95, -3.13, 9.29], [-9.09, -6.27, 11.25], [-2.28, 3.2, 11.28], [-4.57, 4.08, 11.28], [-2.38, 0.82, 11.29], [-10.27, -2.38, 13.28], [-5.66, 0.86, 13.28], [-3.39, 0.0, 13.29], [-8.0, -3.07, 13.31], [-0.09, 0.03, 15.2], [-4.59, 4.08, 15.23], [-2.32, 0.86, 15.24], [-2.35, 3.24, 15.27], [-3.51, 0.14, 17.16], [-7.88, -3.21, 17.17], [-10.15, -2.35, 17.18], [-5.77, 0.83, 17.18], [-4.66, 4.04, 19.17], [-2.28, 0.86, 19.17], [-0.01, 0.0, 19.18], [-2.39, 3.35, 19.2], [-3.46, 0.03, 21.09], [-10.19, -2.35, 21.12], [-5.7, 0.86, 21.13], [-7.96, -3.18, 21.16], [-0.13, 0.14, 23.05], [-2.28, 3.21, 23.06], [-4.55, 4.07, 23.07], [-2.4, 0.83, 23.07], [-10.29, -2.41, 25.08], [-5.66, 0.85, 25.06], [-3.36, 0.04, 25.12], [-8.01, -3.09, 25.09], [-0.08, 0.03, 27.08], [-4.55, 4.08, 27.05], [-2.31, 0.88, 27.07], [-11.3, -3.16, 27.13], [-3.65, -0.1, 28.81], [-8.28, -3.39, 28.51], [-10.23, -2.25, 29.06], [-5.83, 0.78, 28.83], [-6.92, -2.44, 7.21], [-9.17, 0.84, 7.11], [-7.26, -0.23, 8.01], [-4.93, -3.42, 7.88], [-10.11, 0.12, 9.21], [-3.46, -2.31, 9.32], [-7.9, -5.55, 9.35], [-5.72, 3.29, 9.29], [-6.86, 0.15, 11.25], [-4.51, -3.22, 11.28], [-6.8, -2.35, 11.28], [-9.14, 0.82, 11.29], [-3.51, -2.38, 13.28], [-7.89, -5.56, 13.28], [-10.15, 0.0, 13.29], [-5.77, 3.35, 13.31], [-6.84, 0.03, 15.2], [-6.81, -2.35, 15.23], [-9.08, 0.86, 15.24], [-4.58, -3.18, 15.27], [-10.26, 0.14, 17.16], [-5.65, 3.21, 17.17], [-3.4, -2.35, 17.18], [-8.0, -5.6, 17.18], [-6.89, -2.38, 19.17], [-9.04, 0.86, 19.17], [-6.77, 0.0, 19.18], [-4.62, -3.07, 19.2], [-10.22, 0.03, 21.09], [-3.44, -2.35, 21.12], [-7.93, -5.56, 21.13], [-5.73, 3.24, 21.16], [-6.88, 0.14, 23.05], [-4.51, -3.21, 23.06], [-6.78, -2.35, 23.07], [-9.15, 0.83, 23.07], [-3.49, -2.34, 25.01], [-7.92, -5.59, 25.1], [-10.19, -0.04, 25.04], [-5.76, 3.35, 25.13], [-6.94, 0.02, 26.91], [-6.8, -2.37, 26.98], [-9.16, 0.8, 27.0], [-4.57, -3.27, 26.91], [-9.96, 0.24, 29.27], [-5.83, 3.19, 28.9], [-3.56, -2.45, 28.86], [-12.4, 0.79, 29.01], [-6.17, -4.32, 53.37], [-8.23, 1.43, 52.59], [-11.97, -1.23, 52.41], [-3.27, -2.27, 51.33], [-7.57, -5.33, 51.19], [-4.96, 3.76, 50.56], [-9.05, 0.86, 50.24], [-0.43, -0.26, 49.37], [-4.22, -2.94, 48.97], [-6.13, 2.92, 48.32], [-7.19, -5.08, 47.5], [-12.05, -1.3, 46.89], [-8.32, 1.34, 46.46], [-1.12, -0.73, 45.59], [-6.01, -4.24, 45.22], [-6.27, 2.81, 44.86], [-11.17, -0.69, 44.49], [-3.96, -2.77, 43.62], [-0.24, -0.13, 43.2], [-5.1, 3.65, 42.58], [-6.18, -4.37, 41.74], [-8.11, 1.48, 41.13], [-11.85, -1.16, 40.7], [-3.27, -2.29, 39.83], [-7.37, -5.21, 39.46], [-4.9, 3.79, 39.1], [-9.0, 0.87, 38.74], [-0.43, -0.26, 37.86], [-4.15, -2.89, 37.44], [-6.08, 2.96, 36.81], [-7.25, -5.15, 35.97], [-12.21, -1.41, 35.31], [-8.33, 1.34, 35.0], [-1.17, -0.74, 34.07], [-6.08, -4.29, 33.78], [-6.43, 2.71, 33.32], [-11.18, -0.69, 32.91], [-4.06, -2.82, 32.11], [-0.19, -0.11, 31.62], [-5.04, 3.72, 30.96], [-8.43, -1.11, 53.37], [-5.97, -1.78, 52.59], [-9.71, -4.44, 52.41], [-5.54, 0.94, 51.33], [-9.83, -2.12, 51.19], [-2.7, 0.55, 50.56], [-6.79, -2.35, 50.24], [-2.7, 2.95, 49.37], [-6.49, 0.27, 48.97], [-3.87, -0.29, 48.32], [-9.45, -1.87, 47.5], [-9.78, -4.51, 46.89], [-6.06, -1.87, 46.46], [-3.39, 2.48, 45.59], [-8.27, -1.03, 45.22], [-4.01, -0.4, 44.86], [-8.9, -3.9, 44.49], [-6.22, 0.45, 43.62], [-2.5, 3.08, 43.2], [-2.83, 0.44, 42.58], [-8.44, -1.16, 41.74], [-5.84, -1.73, 41.13], [-9.58, -4.37, 40.7], [-5.53, 0.92, 39.83], [-9.63, -2.0, 39.46], [-2.64, 0.58, 39.1], [-6.74, -2.34, 38.74], [-2.69, 2.95, 37.86], [-6.42, 0.32, 37.44], [-3.82, -0.26, 36.81], [-9.54, -1.91, 35.97], [-9.9, -4.59, 35.29], [-6.1, -1.89, 35.01], [-3.42, 2.44, 34.08], [-8.35, -1.06, 33.78], [-4.25, -0.56, 33.41], [-8.88, -3.87, 32.94], [-6.31, 0.38, 32.11], [-2.49, 3.17, 31.63], [-2.81, 0.49, 30.89]], "largest_force_eV_per_A": 0.044}, "notes_on_the_results": {"warnings": ["The joined cell has next to no gap in r²SCAN, so the offsets depend on how the states there are filled.", "The comparison with measurements had no search of the whole zone, and took every spin–orbit shift from r²SCAN, so it doesn't test how the edges of Cu₂GeSe₃ and Bi₂S₃ are found here."]}, "run_times": ["structure search with the learned potential PET-MAD and D3 (176 atoms): 280 s on 16 vCPUs (AMD EPYC).", "r²SCAN+rVV10 potentials and edges of a bulk crystal in our DFT code, 2 runs (12 to 20 atoms): 10 to 21 s each on 16 vCPUs (AMD EPYC, Intel Xeon).", "HSE06 band edges of a bulk crystal in our DFT code (12 atoms): 28 s on 16 vCPUs (AMD EPYC).", "HSE06 band edges of a bulk crystal in our DFT code (20 atoms): 10 s on 60 vCPUs (AMD EPYC).", "r²SCAN+rVV10 relaxation of a slab in our DFT code, 3 runs (80 to 176 atoms): 38 to 452 s each on 16 vCPUs (AMD EPYC, Intel Xeon).", "r²SCAN+rVV10 single point of a slab in our DFT code, 3 runs (80 to 176 atoms): 82 to 589 s each on 16 vCPUs (AMD EPYC, Intel Xeon).", "HSE06 band edges of Cu₂GeSe₃, at listed points and over the zone, in our DFT code (12 atoms): 37 s on 16 vCPUs (AMD EPYC).", "HSE06 band edges of Cu₂GeSe₃ over the zone, without and with spin–orbit coupling, each started from r²SCAN, in our DFT code (12 atoms): 747 s on 16 vCPUs (Intel Xeon).", "HSE06 band edges of Bi₂S₃, at listed points and over the zone, in our DFT code (20 atoms): 26 s on 16 vCPUs (AMD EPYC).", "HSE06 band edges of Bi₂S₃ over the zone, without and with spin–orbit coupling, each started from r²SCAN, in our DFT code (20 atoms): 191 s on 16 vCPUs (Intel Xeon)."]}